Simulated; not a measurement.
{"series": "Adsorption of SiH4 on layered materials, beyond DFT", "what_changes": "the material", "about": "These values are gathered from the members' own records, and the series may have further members that aren't given here. A pair of members is compared in the methods that have both. The methods disagree on it if two put it in opposite orders, each by more than any stated margin, and it's otherwise too close to tell if one is within that margin. Signs are counted likewise. A percentage is null where the mean size is within the margin. Agreement between methods doesn't show that they're right.", "quantities": [{"quantity": "adsorption energy, in eV", "methods_and_checks": ["Plane-wave PAW DFT, with one adsorbate in a periodic slab's cell. A learned potential proposed the poses, r²SCAN+rVV10 relaxed the best, and the other functionals took its lowest structure, which they relaxed again on metals and left as it was elsewhere, so another form may be lower in them. Each value is for the lowest structure found in which the adsorbate stays whole, counted from the clean slab and the free adsorbate, and is negative for binding. A member that reacted in every start, or in effect in its lowest structure, is missing. Reactions weren't searched for and no barrier was calculated, so a member with no remark on a lower product may be only metastable too. Members can also differ in their cell, as each one's coverage shows, and unlike surfaces in their slab's thickness and in how fully they're ended. The methods beyond DFT are single points on r²SCAN+rVV10's structures. The RPA takes the whole slab and PBEsol's orbitals, and rSE adds renormalised single excitations. A CCSD(T)-corrected value is RPA+rSE's on the slab, or failing that r²SCAN+rVV10's, plus CCSD(T)'s difference from it on a capped cluster."], "members": [{"member": "a free sheet of graphene", "note": "0.8 per nm²; no bond to the surface; in r²SCAN+rVV10 its class is unchecked against measurements; in RPA its class is unchecked against measurements", "RPA": -0.19, "r²SCAN+rVV10": -0.21, "rev-vdW-DF2": -0.21, "RPBE-D3": -0.2}, {"member": "graphite(0001)", "note": "0.8 per nm²; no bond to the surface; in r²SCAN+rVV10 its class is unchecked against measurements; in RPA its class is unchecked against measurements", "RPA": -0.19, "r²SCAN+rVV10": -0.23, "rev-vdW-DF2": -0.23, "RPBE-D3": -0.22}, {"member": "a free monolayer of MoS₂", "note": "0.7 per nm²; no bond to the surface; in r²SCAN+rVV10 its class is unchecked against measurements; in RPA+rSE its class is unchecked against measurements", "RPA+rSE": -0.18, "RPA": -0.15, "r²SCAN+rVV10": -0.18, "rev-vdW-DF2": -0.19, "RPBE-D3": -0.22, "HSE06-D3": -0.31, "ωB97M-V": -0.23}, {"member": "a free monolayer of WS₂", "note": "0.7 per nm²; no bond to the surface; in r²SCAN+rVV10 its class is unchecked against measurements; in RPA+rSE its class is unchecked against measurements", "RPA+rSE": -0.18, "RPA": -0.15, "r²SCAN+rVV10": -0.18, "rev-vdW-DF2": -0.19, "RPBE-D3": -0.22, "HSE06-D3": -0.32, "ωB97M-V": -0.23}, {"member": "a free monolayer of WSe₂", "note": "0.7 per nm²; no bond to the surface; in r²SCAN+rVV10 its class is unchecked against measurements; in RPA+rSE its class is unchecked against measurements", "RPA+rSE": -0.17, "RPA": -0.14, "r²SCAN+rVV10": -0.18, "rev-vdW-DF2": -0.18, "RPBE-D3": -0.23, "HSE06-D3": -0.33, "ωB97M-V": -0.23}], "agreement": {"margin": 0.05, "all methods": {"on_each_member's_sign": {"agree": 5, "disagree": 0}, "on_each_pair's_order": {"agree": 0, "disagree": 0, "too_close_to_tell": 10}}, "r²SCAN+rVV10 against RPA": {"on_each_member's_sign": {"agree": 5, "disagree": 0}, "on_each_pair's_order": {"agree": 0, "disagree": 0, "too_close_to_tell": 10}, "mean_difference": -0.032, "mean_absolute_difference_as_percent_of_the_mean_size": 19.5, "mean_absolute_difference_in_changes_between_members_as_percent_of_their_mean_size": null}, "rev-vdW-DF2 against RPA": {"on_each_member's_sign": {"agree": 5, "disagree": 0}, "on_each_pair's_order": {"agree": 0, "disagree": 0, "too_close_to_tell": 10}, "mean_difference": -0.036, "mean_absolute_difference_as_percent_of_the_mean_size": 22.0, "mean_absolute_difference_in_changes_between_members_as_percent_of_their_mean_size": null}, "RPBE-D3 against RPA": {"on_each_member's_sign": {"agree": 5, "disagree": 0}, "on_each_pair's_order": {"agree": 0, "disagree": 0, "too_close_to_tell": 10}, "mean_difference": -0.054, "mean_absolute_difference_as_percent_of_the_mean_size": 32.9, "mean_absolute_difference_in_changes_between_members_as_percent_of_their_mean_size": null}, "RPA+rSE against RPA": {"on_each_member's_sign": {"agree": 3, "disagree": 0}, "on_each_pair's_order": {"agree": 0, "disagree": 0, "too_close_to_tell": 3}, "mean_difference": -0.03, "mean_absolute_difference_as_percent_of_the_mean_size": 20.5, "mean_absolute_difference_in_changes_between_members_as_percent_of_their_mean_size": null}, "HSE06-D3 against RPA": {"on_each_member's_sign": {"agree": 3, "disagree": 0}, "on_each_pair's_order": {"agree": 0, "disagree": 0, "too_close_to_tell": 3}, "mean_difference": -0.173, "mean_absolute_difference_as_percent_of_the_mean_size": 118.2, "mean_absolute_difference_in_changes_between_members_as_percent_of_their_mean_size": null}, "ωB97M-V against RPA": {"on_each_member's_sign": {"agree": 3, "disagree": 0}, "on_each_pair's_order": {"agree": 0, "disagree": 0, "too_close_to_tell": 3}, "mean_difference": -0.0833, "mean_absolute_difference_as_percent_of_the_mean_size": 56.8, "mean_absolute_difference_in_changes_between_members_as_percent_of_their_mean_size": null}}}]}